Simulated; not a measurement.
{"material": "amorphous Al₄₂Sr₄₂Si₁₆ oxide", "family": "silicate, aluminate and oxynitride glasses", "design": {"Al": 42, "Mg": 0, "Sr": 42, "La": 0, "Y": 0, "Sc": 0, "Ta": 0, "Ti": 0, "nitrogen": 0}, "nominal_atomic_percent": {"Al": 17.72, "Sr": 17.72, "Si": 6.75, "O": 57.81}, "method": "One small cell of this glass, which a learned potential quenched from the melt. r²SCAN in the DFT code relaxed the atoms without spin, in a cell whose volume the potential had set, and HSE06 was run on the result. A gap lies between a cell's highest filled and lowest empty levels at Γ, so tail and defect states count. The formation energy is from the elements' crystals and O₂ and N₂ molecules, with no correction. The quench is many orders of magnitude faster than any real melt's, and the glass has no hydrogen or pores, so a deposited film may be denser or lighter. This composition may crystallise or unmix when it is really melted.", "check_against_measurements": "None of these values has been checked against measurements.", "atoms_in_the_cell": {"Al": 14, "O": 45, "Si": 5, "Sr": 14}, "shows_crystalline_order": false, "formation_energy_ev_per_atom": -3.197, "r2scan_gap_ev": 3.89, "hse06_gap_ev": 4.917, "relaxation": {"converged": true, "steps": 7, "energy_change_ev": -0.052, "largest_force_left_ev_per_angstrom": 0.027}, "structure_from_the_learned_potential": {"cubic_cell_side_angstrom": 10.491, "positions_angstrom": {"Al": [[10.168, 9.134, 8.145], [0.234, 4.869, 2.118], [6.366, 1.922, 5.772], [0.928, 3.189, 4.642], [7.453, 4.709, 9.666], [4.289, 9.009, 9.495], [2.552, 10.116, 7.052], [10.235, 1.493, 2.152], [8.293, 7.026, 7.511], [6.993, 9.782, 7.925], [1.075, 4.17, 7.782], [3.263, 2.618, 6.603], [10.319, 6.538, 9.674], [9.792, 2.775, 10.276]], "O": [[2.519, 2.57, 5.025], [6.391, 9.731, 2.49], [8.014, 5.172, 0.832], [0.65, 5.905, 0.716], [2.837, 4.037, 7.602], [0.13, 8.298, 9.637], [1.254, 4.549, 3.531], [8.316, 3.141, 9.42], [9.352, 5.603, 2.982], [1.092, 0.352, 2.339], [10.026, 1.105, 0.28], [3.679, 2.756, 0.281], [5.345, 2.962, 2.415], [8.844, 7.736, 1.397], [3.113, 1.203, 7.629], [0.313, 3.807, 6.228], [5.852, 4.049, 10.373], [1.083, 8.072, 3.903], [4.056, 5.102, 1.616], [6.834, 0.835, 7.057], [10.177, 3.286, 1.471], [8.629, 6.189, 9.05], [4.954, 2.721, 6.296], [6.536, 1.245, 4.193], [3.498, 8.981, 7.931], [2.973, 6.86, 5.297], [8.288, 9.701, 4.434], [8.665, 10.027, 8.475], [6.609, 4.788, 7.968], [10.23, 2.12, 3.944], [8.178, 5.891, 6.145], [0.869, 5.759, 8.459], [9.711, 7.913, 6.973], [6.889, 6.428, 2.799], [0.52, 3.013, 9.007], [3.43, 9.769, 0.353], [7.48, 3.349, 5.782], [3.616, 8.465, 3.179], [4.352, 7.246, 9.776], [5.888, 9.9, 9.318], [6.881, 8.116, 7.283], [8.454, 0.955, 2.393], [0.801, 10.276, 7.407], [5.717, 5.487, 5.53], [2.641, 9.62, 5.35]], "Si": [[2.633, 8.21, 4.451], [4.779, 3.709, 1.092], [8.268, 6.346, 1.939], [6.935, 4.81, 6.358], [7.435, 0.114, 3.399]], "Sr": [[2.82, 5.249, 10.027], [0.147, 6.26, 5.283], [9.197, 1.951, 7.358], [4.369, 6.658, 7.329], [1.961, 1.087, 9.952], [4.031, 0.459, 2.561], [6.847, 7.755, 4.739], [0.196, 10.206, 4.67], [1.243, 8.551, 1.463], [5.398, 2.125, 8.826], [5.091, 7.435, 1.57], [7.703, 3.429, 3.026], [8.198, 9.825, 0.431], [3.856, 4.634, 4.063]]}}, "structure_relaxed_by_dft": {"cubic_cell_side_angstrom": 10.491, "positions_angstrom": {"Al": [[10.189, 9.111, 8.134], [0.24, 4.874, 2.123], [6.348, 1.907, 5.785], [0.914, 3.195, 4.647], [7.446, 4.708, 9.667], [4.29, 9.035, 9.489], [2.569, 10.113, 7.034], [10.239, 1.479, 2.161], [8.292, 7.025, 7.509], [7.001, 9.769, 7.93], [1.051, 4.173, 7.799], [3.248, 2.624, 6.614], [10.292, 6.55, 9.711], [9.772, 2.769, 10.287]], "O": [[2.511, 2.602, 5.031], [6.387, 9.729, 2.488], [8.048, 5.111, 0.844], [0.659, 5.907, 0.73], [2.816, 4.034, 7.624], [0.154, 8.3, 9.636], [1.255, 4.56, 3.539], [8.282, 3.115, 9.435], [9.358, 5.614, 2.985], [1.089, 0.333, 2.345], [10.029, 1.105, 0.291], [3.681, 2.769, 0.307], [5.343, 3.001, 2.418], [8.816, 7.691, 1.315], [3.092, 1.207, 7.638], [0.303, 3.806, 6.236], [5.829, 4.092, 10.38], [1.094, 8.05, 3.93], [4.044, 5.129, 1.611], [6.83, 0.822, 7.063], [10.196, 3.283, 1.477], [8.601, 6.206, 9.062], [4.942, 2.714, 6.314], [6.528, 1.234, 4.202], [3.534, 8.986, 7.905], [3.089, 6.901, 5.262], [8.271, 9.693, 4.425], [8.68, 10.005, 8.456], [6.596, 4.779, 7.974], [10.237, 2.106, 3.95], [8.181, 5.867, 6.16], [0.829, 5.748, 8.492], [9.716, 7.894, 6.96], [6.895, 6.421, 2.786], [0.483, 2.994, 8.998], [3.431, 9.822, 0.325], [7.478, 3.325, 5.807], [3.561, 8.485, 3.104], [4.343, 7.275, 9.79], [5.916, 9.883, 9.335], [6.871, 8.108, 7.273], [8.443, 0.951, 2.393], [0.806, 10.251, 7.375], [5.722, 5.458, 5.539], [2.666, 9.633, 5.323]], "Si": [[2.652, 8.222, 4.428], [4.769, 3.739, 1.101], [8.268, 6.318, 1.927], [6.935, 4.789, 6.373], [7.423, 0.109, 3.395]], "Sr": [[2.817, 5.288, 10.014], [0.12, 6.25, 5.278], [9.194, 1.925, 7.371], [4.419, 6.692, 7.334], [1.96, 1.133, 9.965], [4.036, 0.472, 2.526], [6.838, 7.744, 4.73], [0.187, 10.175, 4.674], [1.313, 8.558, 1.459], [5.401, 2.158, 8.847], [5.116, 7.465, 1.553], [7.706, 3.417, 3.035], [8.225, 9.821, 0.416], [3.852, 4.652, 4.065]]}}, "run_times": ["a learned potential's quench at 7 K/ps in LAMMPS, 4 melts to a run, 4 runs (398 to 403 atoms): 3,071 to 3,199 s each on 4 vCPUs (AMD EPYC).", "a learned potential's quench of 6 small cells in LAMMPS (78 atoms): 181 s on 4 vCPUs (AMD EPYC).", "r²SCAN relaxation, 6 runs (78 to 81 atoms): 55 to 85 s each on 16 vCPUs (AMD EPYC, Intel Xeon).", "r²SCAN single point, 6 runs (78 to 81 atoms): 13 to 18 s each on 16 vCPUs (AMD EPYC, Intel Xeon).", "HSE06 single point, 6 runs (78 to 81 atoms): 30 to 51 s each on 16 vCPUs (AMD EPYC, Intel Xeon)."]}